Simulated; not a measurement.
{"series": "Vacancies, alone or with a guest, diffusing along the Σ3 (111)[1-10] symmetric tilt boundary of TiN (rock salt)", "what_changes": "the moving element", "about": "These values are gathered from the members' own records, and the series may have further members that aren't given here. A pair of members is compared in the methods that have both. The methods disagree on it if two put it in opposite orders, each by more than any stated margin, and it's otherwise too close to tell if one is within that margin. Signs are counted likewise. A percentage is null where the mean size is within the margin. Agreement between methods doesn't show that they're right.", "quantities": [{"quantity": "migration barrier in the easiest direction, in eV", "methods_and_checks": [{"for": ["C in place of N, with one N vacancy", "the N vacancy", "O in place of N, with one N vacancy", "F in place of N, with one N vacancy", "Al in place of Ti, with one Ti vacancy", "Si in place of Ti, with one Ti vacancy", "Cl in place of N, with one N vacancy", "the Ti vacancy", "Cu in place of Ti, with one Ti vacancy", "Ru in place of Ti, with one Ti vacancy", "W in place of Ti, with one Ti vacancy"], "about": "r²SCAN forms and saddles in the DFT code, from a learned potential's search, with the other methods as single points on those structures, scaled to their own lattices. They're at 0 K, with one defect in a small periodic cell. Each migration barrier counts from the lowest state in its own cell, so a boundary that binds the mover can have a higher one than the crystal and still carry more. A migration barrier leaves out the cost of forming the defect. No antisites were sought. Too few measurements could be compared to pass or fail our migration barriers in conducting compounds. The mean error of r²SCAN was 1.56 eV for 3 loosely measured activation energies of guests in films of TiN (205% of their size, with all of ours too high). Such measurements disagree widely, and a film may have open gaps between its grains."}, {"for": ["Co in place of Ti, with one Ti vacancy"], "about": "r²SCAN forms and saddles in the DFT code, from a learned potential's search, with the other methods as single points on those structures, scaled to their own lattices. They're at 0 K, with one defect in a small periodic cell. Each migration barrier counts from the lowest state in its own cell, so a boundary that binds the mover can have a higher one than the crystal and still carry more. A migration barrier leaves out the cost of forming the defect. No antisites were sought. Too few measurements could be compared to pass or fail our migration barriers in conducting compounds. The mean error of r²SCAN was 1.56 eV for 3 loosely measured activation energies of guests in films of TiN (205% of their size, with all of ours too high). Such measurements disagree widely, and a film may have open gaps between its grains."}], "members": [{"member": "C in place of N, with one N vacancy", "r²SCAN": 4.01, "PBEsol": 3.94, "RPBE": 3.65}, {"member": "the N vacancy", "r²SCAN": 3.18, "PBEsol": 3.21, "RPBE": 2.81}, {"member": "O in place of N, with one N vacancy", "r²SCAN": 3.09, "PBEsol": 3.15, "RPBE": 2.77}, {"member": "F in place of N, with one N vacancy", "r²SCAN": 2.87, "PBEsol": 2.94, "RPBE": 2.64}, {"member": "Al in place of Ti, with one Ti vacancy", "r²SCAN": 3.93, "PBEsol": 4.02, "RPBE": 3.55}, {"member": "Si in place of Ti, with one Ti vacancy", "r²SCAN": 3.53, "PBEsol": 3.76, "RPBE": 3.16}, {"member": "Cl in place of N, with one N vacancy", "r²SCAN": 3.28, "PBEsol": 3.29, "RPBE": 2.88}, {"member": "the Ti vacancy", "r²SCAN": 3.26, "PBEsol": 3.39, "RPBE": 3.02}, {"member": "Co in place of Ti, with one Ti vacancy", "r²SCAN": 3.05, "PBEsol": 2.41, "RPBE": 2.21}, {"member": "Cu in place of Ti, with one Ti vacancy", "r²SCAN": 3.01, "PBEsol": 3.12, "RPBE": 2.8}, {"member": "Ru in place of Ti, with one Ti vacancy", "r²SCAN": 3.03, "PBEsol": 3.21, "RPBE": 2.81}, {"member": "W in place of Ti, with one Ti vacancy", "r²SCAN": 4.3, "PBEsol": 4.52, "RPBE": 4.03}], "agreement": {"margin": 0.05, "PBEsol against r²SCAN": {"on_each_member's_sign": {"agree": 12, "disagree": 0}, "on_each_pair's_order": {"agree": 56, "disagree": 3, "too_close_to_tell": 7}, "mean_difference": 0.035, "mean_absolute_difference_as_percent_of_the_mean_size": 4.5, "mean_absolute_difference_in_changes_between_members_as_percent_of_their_mean_size": 41.2}, "RPBE against r²SCAN": {"on_each_member's_sign": {"agree": 12, "disagree": 0}, "on_each_pair's_order": {"agree": 55, "disagree": 1, "too_close_to_tell": 10}, "mean_difference": -0.351, "mean_absolute_difference_as_percent_of_the_mean_size": 10.4, "mean_absolute_difference_in_changes_between_members_as_percent_of_their_mean_size": 31.1}}}, {"quantity": "segregation energy of the lowest state, in eV (negative where it's bound)", "methods_and_checks": [{"for": ["C in place of N, with one N vacancy", "the N vacancy", "O in place of N, with one N vacancy", "F in place of N, with one N vacancy", "Al in place of Ti, with one Ti vacancy", "Si in place of Ti, with one Ti vacancy", "Cl in place of N, with one N vacancy", "the Ti vacancy", "Ru in place of Ti, with one Ti vacancy", "W in place of Ti, with one Ti vacancy"], "about": "r²SCAN forms and saddles in the DFT code, from a learned potential's search, with the other methods as single points on those structures, scaled to their own lattices. They're at 0 K, with one defect in a small periodic cell. Each migration barrier counts from the lowest state in its own cell, so a boundary that binds the mover can have a higher one than the crystal and still carry more. A migration barrier leaves out the cost of forming the defect. No antisites were sought. Too few measurements could be compared to pass or fail our migration barriers in conducting compounds. The mean error of r²SCAN was 1.56 eV for 3 loosely measured activation energies of guests in films of TiN (205% of their size, with all of ours too high). Such measurements disagree widely, and a film may have open gaps between its grains."}, {"for": ["Co in place of Ti, with one Ti vacancy"], "about": "r²SCAN forms and saddles in the DFT code, from a learned potential's search, with the other methods as single points on those structures, scaled to their own lattices. They're at 0 K, with one defect in a small periodic cell. Each migration barrier counts from the lowest state in its own cell, so a boundary that binds the mover can have a higher one than the crystal and still carry more. A migration barrier leaves out the cost of forming the defect. No antisites were sought. Too few measurements could be compared to pass or fail our migration barriers in conducting compounds. The mean error of r²SCAN was 1.56 eV for 3 loosely measured activation energies of guests in films of TiN (205% of their size, with all of ours too high). Such measurements disagree widely, and a film may have open gaps between its grains."}, {"for": ["Cu in place of Ti, with one Ti vacancy"], "about": "r²SCAN forms and saddles in the DFT code, from a learned potential's search, with the other methods as single points on those structures, scaled to their own lattices. They're at 0 K, with one defect in a small periodic cell. Each migration barrier counts from the lowest state in its own cell, so a boundary that binds the mover can have a higher one than the crystal and still carry more. A migration barrier leaves out the cost of forming the defect. No antisites were sought. Too few measurements could be compared to pass or fail our migration barriers in conducting compounds. The mean error of r²SCAN was 1.56 eV for 3 loosely measured activation energies of guests in films of TiN (205% of their size, with all of ours too high). Such measurements disagree widely, and a film may have open gaps between its grains. The perfect crystal's energy, from which a segregation energy counts, is corrected to a cell of 432 sites, by r²SCAN's change there, in every method. "}], "members": [{"member": "C in place of N, with one N vacancy", "r²SCAN": -0.19, "PBEsol": -0.12, "RPBE": -0.14}, {"member": "the N vacancy", "r²SCAN": -0.08, "PBEsol": -0.05, "RPBE": -0.06}, {"member": "O in place of N, with one N vacancy", "r²SCAN": -0.22, "PBEsol": -0.17, "RPBE": -0.16}, {"member": "F in place of N, with one N vacancy", "r²SCAN": -0.38, "PBEsol": -0.29, "RPBE": -0.28}, {"member": "Al in place of Ti, with one Ti vacancy", "r²SCAN": 0.07, "PBEsol": 0.01, "RPBE": 0.04}, {"member": "Si in place of Ti, with one Ti vacancy", "r²SCAN": 0.13, "PBEsol": 0.07, "RPBE": 0.11}, {"member": "Cl in place of N, with one N vacancy", "r²SCAN": -0.63, "PBEsol": -0.47, "RPBE": -0.42}, {"member": "the Ti vacancy", "r²SCAN": 0.12, "PBEsol": 0.07, "RPBE": 0.09}, {"member": "Co in place of Ti, with one Ti vacancy", "r²SCAN": 0.23, "PBEsol": 0.13, "RPBE": 0.17}, {"member": "Cu in place of Ti, with one Ti vacancy", "r²SCAN": 0.19, "PBEsol": 0.12, "RPBE": 0.15}, {"member": "Ru in place of Ti, with one Ti vacancy", "r²SCAN": 0.22, "PBEsol": 0.23, "RPBE": 0.08}, {"member": "W in place of Ti, with one Ti vacancy", "r²SCAN": -0.6, "PBEsol": -0.58, "RPBE": -0.52}], "agreement": {"margin": 0.05, "PBEsol against r²SCAN": {"on_each_member's_sign": {"agree": 10, "disagree": 0, "too_close_to_tell": 2}, "on_each_pair's_order": {"agree": 57, "disagree": 0, "too_close_to_tell": 9}, "mean_difference": 0.0075, "mean_absolute_difference_as_percent_of_the_mean_size": 25.2, "mean_absolute_difference_in_changes_between_members_as_percent_of_their_mean_size": 25.4}, "RPBE against r²SCAN": {"on_each_member's_sign": {"agree": 11, "disagree": 0, "too_close_to_tell": 1}, "on_each_pair's_order": {"agree": 55, "disagree": 0, "too_close_to_tell": 11}, "mean_difference": 0.0167, "mean_absolute_difference_as_percent_of_the_mean_size": 27.5, "mean_absolute_difference_in_changes_between_members_as_percent_of_their_mean_size": 29.0}}}, {"quantity": "migration barrier in the easiest direction less the perfect crystal's, in eV", "methods_and_checks": [{"for": ["C in place of N, with one N vacancy", "the N vacancy", "O in place of N, with one N vacancy", "F in place of N, with one N vacancy", "Al in place of Ti, with one Ti vacancy", "Si in place of Ti, with one Ti vacancy", "Cl in place of N, with one N vacancy", "the Ti vacancy", "Cu in place of Ti, with one Ti vacancy", "Ru in place of Ti, with one Ti vacancy", "W in place of Ti, with one Ti vacancy"], "about": "r²SCAN forms and saddles in the DFT code, from a learned potential's search, with the other methods as single points on those structures, scaled to their own lattices. They're at 0 K, with one defect in a small periodic cell. Each migration barrier counts from the lowest state in its own cell, so a boundary that binds the mover can have a higher one than the crystal and still carry more. A migration barrier leaves out the cost of forming the defect. No antisites were sought. Too few measurements could be compared to pass or fail our migration barriers in conducting compounds. The mean error of r²SCAN was 1.56 eV for 3 loosely measured activation energies of guests in films of TiN (205% of their size, with all of ours too high). Such measurements disagree widely, and a film may have open gaps between its grains."}, {"for": ["Co in place of Ti, with one Ti vacancy"], "about": "r²SCAN forms and saddles in the DFT code, from a learned potential's search, with the other methods as single points on those structures, scaled to their own lattices. They're at 0 K, with one defect in a small periodic cell. Each migration barrier counts from the lowest state in its own cell, so a boundary that binds the mover can have a higher one than the crystal and still carry more. A migration barrier leaves out the cost of forming the defect. No antisites were sought. Too few measurements could be compared to pass or fail our migration barriers in conducting compounds. The mean error of r²SCAN was 1.56 eV for 3 loosely measured activation energies of guests in films of TiN (205% of their size, with all of ours too high). Such measurements disagree widely, and a film may have open gaps between its grains."}], "members": [{"member": "C in place of N, with one N vacancy", "r²SCAN": -0.53, "PBEsol": -0.48, "RPBE": -0.48}, {"member": "the N vacancy", "r²SCAN": -0.6, "PBEsol": -0.5, "RPBE": -0.52}, {"member": "O in place of N, with one N vacancy", "r²SCAN": -0.32, "PBEsol": -0.21, "RPBE": -0.24}, {"member": "F in place of N, with one N vacancy", "r²SCAN": -0.06, "PBEsol": 0.03, "RPBE": 0.02}, {"member": "Al in place of Ti, with one Ti vacancy", "r²SCAN": 0.12, "PBEsol": 0.08, "RPBE": 0.07}, {"member": "Si in place of Ti, with one Ti vacancy", "r²SCAN": -0.17, "PBEsol": -0.21, "RPBE": -0.15}, {"member": "Cl in place of N, with one N vacancy", "r²SCAN": -0.44, "PBEsol": -0.17, "RPBE": -0.44}, {"member": "the Ti vacancy", "r²SCAN": -0.61, "PBEsol": -0.62, "RPBE": -0.51}, {"member": "Co in place of Ti, with one Ti vacancy", "r²SCAN": -0.11, "PBEsol": -0.71, "RPBE": -0.55}, {"member": "Cu in place of Ti, with one Ti vacancy", "r²SCAN": 0.1, "PBEsol": 0.12, "RPBE": 0.18}, {"member": "Ru in place of Ti, with one Ti vacancy", "r²SCAN": -0.61, "PBEsol": -0.51, "RPBE": -0.46}, {"member": "W in place of Ti, with one Ti vacancy", "r²SCAN": -0.11, "PBEsol": -0.17, "RPBE": -0.08}], "agreement": {"margin": 0.05, "PBEsol against r²SCAN": {"on_each_member's_sign": {"agree": 11, "disagree": 0, "too_close_to_tell": 1}, "on_each_pair's_order": {"agree": 43, "disagree": 7, "too_close_to_tell": 16}, "mean_difference": -0.000833, "mean_absolute_difference_as_percent_of_the_mean_size": 39.4, "mean_absolute_difference_in_changes_between_members_as_percent_of_their_mean_size": 61.1}, "RPBE against r²SCAN": {"on_each_member's_sign": {"agree": 11, "disagree": 0, "too_close_to_tell": 1}, "on_each_pair's_order": {"agree": 46, "disagree": 5, "too_close_to_tell": 15}, "mean_difference": 0.015, "mean_absolute_difference_as_percent_of_the_mean_size": 30.7, "mean_absolute_difference_in_changes_between_members_as_percent_of_their_mean_size": 41.4}}}, {"quantity": "activation energy of that mover's dilute flux in the easiest direction less the perfect crystal's, in eV (with the segregation energy counted)", "methods_and_checks": [{"for": ["C in place of N, with one N vacancy", "the N vacancy", "O in place of N, with one N vacancy", "F in place of N, with one N vacancy", "Al in place of Ti, with one Ti vacancy", "Si in place of Ti, with one Ti vacancy", "Cl in place of N, with one N vacancy", "the Ti vacancy", "Ru in place of Ti, with one Ti vacancy", "W in place of Ti, with one Ti vacancy"], "about": "r²SCAN forms and saddles in the DFT code, from a learned potential's search, with the other methods as single points on those structures, scaled to their own lattices. They're at 0 K, with one defect in a small periodic cell. Each migration barrier counts from the lowest state in its own cell, so a boundary that binds the mover can have a higher one than the crystal and still carry more. A migration barrier leaves out the cost of forming the defect. No antisites were sought. Too few measurements could be compared to pass or fail our migration barriers in conducting compounds. The mean error of r²SCAN was 1.56 eV for 3 loosely measured activation energies of guests in films of TiN (205% of their size, with all of ours too high). Such measurements disagree widely, and a film may have open gaps between its grains."}, {"for": ["Co in place of Ti, with one Ti vacancy"], "about": "r²SCAN forms and saddles in the DFT code, from a learned potential's search, with the other methods as single points on those structures, scaled to their own lattices. They're at 0 K, with one defect in a small periodic cell. Each migration barrier counts from the lowest state in its own cell, so a boundary that binds the mover can have a higher one than the crystal and still carry more. A migration barrier leaves out the cost of forming the defect. No antisites were sought. Too few measurements could be compared to pass or fail our migration barriers in conducting compounds. The mean error of r²SCAN was 1.56 eV for 3 loosely measured activation energies of guests in films of TiN (205% of their size, with all of ours too high). Such measurements disagree widely, and a film may have open gaps between its grains."}, {"for": ["Cu in place of Ti, with one Ti vacancy"], "about": "r²SCAN forms and saddles in the DFT code, from a learned potential's search, with the other methods as single points on those structures, scaled to their own lattices. They're at 0 K, with one defect in a small periodic cell. Each migration barrier counts from the lowest state in its own cell, so a boundary that binds the mover can have a higher one than the crystal and still carry more. A migration barrier leaves out the cost of forming the defect. No antisites were sought. Too few measurements could be compared to pass or fail our migration barriers in conducting compounds. The mean error of r²SCAN was 1.56 eV for 3 loosely measured activation energies of guests in films of TiN (205% of their size, with all of ours too high). Such measurements disagree widely, and a film may have open gaps between its grains. The perfect crystal's energy, from which a segregation energy counts, is corrected to a cell of 432 sites, by r²SCAN's change there, in every method. "}], "members": [{"member": "C in place of N, with one N vacancy", "r²SCAN": -0.72, "PBEsol": -0.6, "RPBE": -0.62}, {"member": "the N vacancy", "r²SCAN": -0.68, "PBEsol": -0.55, "RPBE": -0.58}, {"member": "O in place of N, with one N vacancy", "r²SCAN": -0.54, "PBEsol": -0.38, "RPBE": -0.4}, {"member": "F in place of N, with one N vacancy", "r²SCAN": -0.44, "PBEsol": -0.26, "RPBE": -0.26}, {"member": "Al in place of Ti, with one Ti vacancy", "r²SCAN": 0.19, "PBEsol": 0.09, "RPBE": 0.11}, {"member": "Si in place of Ti, with one Ti vacancy", "r²SCAN": -0.04, "PBEsol": -0.14, "RPBE": -0.05}, {"member": "Cl in place of N, with one N vacancy", "r²SCAN": -1.07, "PBEsol": -0.64, "RPBE": -0.87}, {"member": "the Ti vacancy", "r²SCAN": -0.5, "PBEsol": -0.55, "RPBE": -0.43}, {"member": "Co in place of Ti, with one Ti vacancy", "r²SCAN": 0.12, "PBEsol": -0.58, "RPBE": -0.39}, {"member": "Cu in place of Ti, with one Ti vacancy", "r²SCAN": 0.29, "PBEsol": 0.24, "RPBE": 0.33}, {"member": "Ru in place of Ti, with one Ti vacancy", "r²SCAN": -0.39, "PBEsol": -0.29, "RPBE": -0.38}, {"member": "W in place of Ti, with one Ti vacancy", "r²SCAN": -0.72, "PBEsol": -0.75, "RPBE": -0.61}], "agreement": {"margin": 0.05, "PBEsol against r²SCAN": {"on_each_member's_sign": {"agree": 10, "disagree": 1, "too_close_to_tell": 1}, "on_each_pair's_order": {"agree": 50, "disagree": 5, "too_close_to_tell": 11}, "mean_difference": 0.0075, "mean_absolute_difference_as_percent_of_the_mean_size": 37.7, "mean_absolute_difference_in_changes_between_members_as_percent_of_their_mean_size": 55.9}, "RPBE against r²SCAN": {"on_each_member's_sign": {"agree": 10, "disagree": 1, "too_close_to_tell": 1}, "on_each_pair's_order": {"agree": 54, "disagree": 2, "too_close_to_tell": 10}, "mean_difference": 0.0292, "mean_absolute_difference_as_percent_of_the_mean_size": 27.2, "mean_absolute_difference_in_changes_between_members_as_percent_of_their_mean_size": 36.4}}}]}